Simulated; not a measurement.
{"material": "amorphous Si₇₅Ta₁₆La₉ oxide", "family": "silicate, aluminate and oxynitride glasses", "design": {"Al": 0, "Mg": 0, "Sr": 0, "La": 9, "Y": 0, "Sc": 0, "Ta": 16, "Ti": 0, "nitrogen": 0}, "nominal_atomic_percent": {"Si": 24.71, "Ta": 5.27, "La": 2.96, "O": 67.05}, "method": "One small cell of this glass, which a learned potential quenched from the melt. r²SCAN in the DFT code relaxed the atoms without spin, in a cell whose volume the potential had set, and HSE06 was run on the result. A gap lies between a cell's highest filled and lowest empty levels at Γ, so tail and defect states count. The formation energy is from the elements' crystals and O₂ and N₂ molecules, with no correction. The quench is many orders of magnitude faster than any real melt's, and the glass has no hydrogen or pores, so a deposited film may be denser or lighter. This composition may crystallise or unmix when it is really melted.", "check_against_measurements": "None of these values has been checked against measurements.", "atoms_in_the_cell": {"La": 2, "O": 53, "Si": 20, "Ta": 4}, "shows_crystalline_order": false, "formation_energy_ev_per_atom": -2.978, "r2scan_gap_ev": 4.182, "hse06_gap_ev": 5.334, "relaxation": {"converged": true, "steps": 9, "energy_change_ev": -0.187, "largest_force_left_ev_per_angstrom": 0.047}, "structure_from_the_learned_potential": {"cubic_cell_side_angstrom": 10.709, "positions_angstrom": {"La": [[9.725, 7.031, 2.927], [2.271, 5.087, 6.062]], "O": [[6.479, 4.121, 4.508], [0.785, 2.155, 3.3], [0.817, 6.866, 7.904], [0.197, 2.178, 8.406], [8.579, 10.456, 6.201], [5.463, 8.327, 7.297], [8.548, 0.467, 1.752], [0.129, 0.151, 5.024], [9.28, 9.029, 3.913], [1.315, 5.847, 10.679], [5.102, 8.212, 2.272], [7.886, 9.961, 9.34], [0.75, 5.206, 2.83], [2.556, 4.024, 1.649], [4.789, 2.083, 4.549], [7.193, 1.639, 5.152], [5.436, 10.563, 8.854], [0.048, 4.478, 7.068], [4.062, 6.2, 0.37], [0.625, 9.471, 8.373], [2.28, 4.466, 8.297], [6.103, 5.889, 1.828], [2.002, 8.948, 10.53], [9.074, 6.264, 0.934], [5.843, 10.594, 1.609], [6.916, 1.376, 10.576], [3.694, 6.13, 3.126], [0.493, 10.082, 1.762], [9.548, 3.731, 1.359], [6.023, 6.737, 4.259], [10.256, 8.483, 6.259], [4.013, 6.192, 6.565], [3.234, 9.36, 8.226], [9.777, 4.648, 9.609], [10.169, 0.596, 10.402], [8.52, 5.85, 4.462], [2.617, 0.724, 4.683], [5.447, 6.09, 8.785], [4.813, 10.201, 3.953], [0.966, 2.656, 0.217], [1.98, 0.655, 9.52], [6.687, 2.166, 2.596], [3.179, 9.964, 1.921], [1.135, 2.495, 5.876], [9.265, 2.347, 6.397], [7.323, 4.684, 10.523], [7.343, 1.374, 7.884], [9.229, 8.928, 0.558], [1.666, 7.683, 2.037], [7.056, 7.656, 10.333], [9.275, 7.852, 8.774], [6.691, 5.97, 6.521], [4.545, 0.065, 6.427]], "Si": [[10.551, 8.185, 7.808], [9.778, 10.414, 0.994], [4.709, 9.725, 7.663], [1.144, 1.332, 4.692], [7.014, 1.011, 1.473], [4.729, 9.757, 2.413], [9.705, 9.699, 5.29], [5.206, 6.72, 2.892], [0.644, 1.539, 9.815], [8.905, 4.817, 0.282], [8.071, 1.263, 6.435], [8.355, 8.548, 9.926], [4.203, 0.603, 4.94], [7.017, 5.627, 4.948], [6.886, 0.506, 9.186], [6.316, 2.553, 4.154], [1.839, 9.186, 1.418], [5.401, 6.67, 7.25], [10.651, 2.872, 6.979], [2.004, 9.785, 9.152]], "Ta": [[0.768, 5.261, 8.959], [0.693, 3.49, 1.958], [6.027, 6.097, 10.596], [2.568, 5.917, 1.484]]}}, "structure_relaxed_by_dft": {"cubic_cell_side_angstrom": 10.709, "positions_angstrom": {"La": [[9.699, 6.987, 2.923], [2.474, 4.833, 6.097]], "O": [[6.426, 4.139, 4.507], [0.772, 2.167, 3.341], [0.792, 6.917, 7.933], [0.17, 2.184, 8.426], [8.564, 10.484, 6.21], [5.441, 8.346, 7.286], [8.534, 0.453, 1.742], [0.097, 0.122, 4.999], [9.209, 9.021, 3.914], [1.362, 5.831, 10.648], [5.012, 8.216, 2.306], [7.864, 9.982, 9.372], [0.771, 5.202, 2.76], [2.556, 3.99, 1.63], [4.748, 2.114, 4.569], [7.148, 1.663, 5.19], [5.417, 10.572, 8.864], [0.137, 4.477, 7.054], [4.113, 6.096, 0.376], [0.598, 9.509, 8.356], [2.339, 4.51, 8.326], [6.192, 6.004, 1.814], [1.975, 8.96, 10.51], [9.117, 6.263, 0.869], [5.842, 10.56, 1.6], [6.884, 1.397, 10.596], [3.77, 6.031, 3.084], [0.481, 10.047, 1.774], [9.572, 3.741, 1.359], [6.032, 6.762, 4.273], [10.208, 8.486, 6.252], [4.057, 6.185, 6.52], [3.208, 9.38, 8.202], [9.831, 4.599, 9.588], [10.188, 0.602, 10.429], [8.512, 5.802, 4.454], [2.597, 0.723, 4.708], [5.479, 6.134, 8.778], [4.792, 10.237, 3.945], [0.994, 2.672, 0.21], [1.979, 0.675, 9.504], [6.662, 2.141, 2.62], [3.155, 9.999, 1.894], [1.104, 2.434, 5.919], [9.234, 2.389, 6.414], [7.357, 4.664, 10.504], [7.325, 1.384, 7.911], [9.24, 8.927, 0.542], [1.737, 7.67, 2.022], [7.045, 7.669, 10.343], [9.237, 7.879, 8.759], [6.713, 5.985, 6.527], [4.552, 0.086, 6.427]], "Si": [[10.514, 8.219, 7.807], [9.778, 10.401, 0.997], [4.692, 9.742, 7.668], [1.109, 1.311, 4.709], [6.996, 0.993, 1.486], [4.686, 9.772, 2.41], [9.647, 9.693, 5.272], [5.232, 6.73, 2.898], [0.65, 1.555, 9.828], [8.96, 4.811, 0.247], [8.052, 1.286, 6.461], [8.344, 8.557, 9.934], [4.186, 0.619, 4.948], [7.015, 5.638, 4.95], [6.861, 0.519, 9.209], [6.289, 2.567, 4.172], [1.836, 9.168, 1.405], [5.416, 6.686, 7.246], [10.629, 2.886, 7.003], [1.98, 9.809, 9.14]], "Ta": [[0.794, 5.305, 8.947], [0.694, 3.475, 1.959], [6.087, 6.067, 10.589], [2.618, 5.872, 1.484]]}}, "run_times": ["a learned potential's quench at 7 K/ps in LAMMPS, 4 melts to a run, 4 runs (398 to 400 atoms): 2,519 to 2,548 s each on 4 vCPUs (Intel Xeon).", "a learned potential's quench of 6 small cells in LAMMPS (79 atoms): 148 s on 4 vCPUs (Intel Xeon).", "r²SCAN relaxation, 6 runs (79 to 82 atoms): 47 to 91 s each on 16 vCPUs (AMD EPYC, Intel Xeon).", "r²SCAN single point, 6 runs (79 to 82 atoms): 8 to 14 s each on 16 vCPUs (AMD EPYC, Intel Xeon).", "HSE06 single point, 6 runs (79 to 82 atoms): 11 to 41 s each on 16 vCPUs (AMD EPYC, Intel Xeon)."]}